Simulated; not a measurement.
{"property": "segregation of a dopant, solute or vacancy to a planar fault", "host": "InP", "host_structure": "zinc-blende", "fault": "antiphase boundary on (1 1 0)", "guest": "Si on a site of P, at a charge of −1", "series": ["Guests on sites of P at the antiphase boundary on (1 1 0) in zinc-blende InP"], "definition": "A segregation energy is that of the cell with the guest at a site, less that with it at the reference, 7.3 Å from the fault's middle. A negative one means that the fault binds the guest. The two elements change places across the boundary, so that as built like atoms bond, as many of each. As the clean fault relaxed, its two sides moved 0.7 Å sideways from the ideal structure's. The cell has a uniform background of opposite charge, and no free carriers. The record is for this charge alone, which needn't be the stable one.", "method": "r²SCAN, with plane waves and PAW, in a fixed periodic cell of 192 sites, in which the faults lie 17 Å apart and the guest 11.8 Å from its images. The learned potential PET-MAD, which knows no charge, relaxed 16 starts, with the guest or its neighbours pushed off each site. r²SCAN relaxed every atom, from each ideal site, shaken and without symmetry. The plane waves faded out smoothly about a cutoff of 360 eV, with Gaussian smearing of 0.01 eV, and energies are taken to zero width. The k-mesh was 2×2×1, shifted off Γ. The DFT code's search for lower electronic states ran on each final structure, and included magnetic ones. HSE06 and PBEsol repeated the main sites as single points on r²SCAN's structures, at 300 and 300 eV. The structures were scaled by 0.995 for PBEsol, which brings the pure host to that functional's own volume. There is no spin–orbit coupling, and no vibration or temperature. Neighbours are listed out to 3.12 Å, or to 1.22 times the nearest one's distance if that is more.", "known_errors": "No segregation energy has been checked against a measurement. Wider or longer cells moved ten guests' energies by 0.003 eV (3%) on average, and at most by 0.019. A search with about three times the starts, and harder shakes, changed one of 32 cases drawn at random by over 0.01 eV: an interstitial H, by 0.08. None of those guests had a lone pair.", "doubts": ["Some of these results are doubtful; see the notes after them."], "segregation_energy_on_the_site_nearest_the_fault's_middle_eV": {"r2SCAN": -0.54, "HSE06": -0.533, "PBEsol": -0.483}, "agreement": "The methods agree on the sign. They span 0.057, or 11% of their mean size.", "sites": [{"height_ang": -1.0, "segregation_energy_eV": {"r2SCAN": -0.54, "HSE06": -0.533, "PBEsol": -0.483}, "r2SCAN": {"without_the_guest": {"neighbours_ang": "1 P at 2.219, 2 In at 2.594, 1 In at 2.616", "bader_charge_e": -0.66}, "neighbours_ang": "1 P at 2.272, 2 In at 2.559, 1 In at 2.579", "move_off_the_site_ang": 0.04, "bader_charge_e": 0.16, "gap_on_a_mesh_that_misses_the_band_edges_eV": 1.27}}, {"height_ang": -3.2, "segregation_energy_eV": {"r2SCAN": 0.051, "HSE06": 0.053, "PBEsol": 0.043}, "r2SCAN": {"without_the_guest": {"neighbours_ang": "1 In at 2.545, 3 In at 2.553", "bader_charge_e": -0.98}, "neighbours_ang": "2 In at 2.527, 2 In at 2.533", "move_off_the_site_ang": 0.01, "bader_charge_e": -0.44, "gap_on_a_mesh_that_misses_the_band_edges_eV": 1.32}}, {"height_ang": -5.18, "segregation_energy_eV": {"r2SCAN": -0.047}, "r2SCAN": {"without_the_guest": {"neighbours_ang": "2 In at 2.558, 1 In at 2.564, 1 In at 2.573", "bader_charge_e": -0.97}, "neighbours_ang": "2 In at 2.533, 2 In at 2.546", "move_off_the_site_ang": 0.02, "bader_charge_e": -0.44, "gap_on_a_mesh_that_misses_the_band_edges_eV": 1.42}}, {"height_ang": -7.35, "role": "the reference", "stands_at_eV": 0.0, "r2SCAN": {"without_the_guest": {"neighbours_ang": "1 In at 2.551, 3 In at 2.559", "bader_charge_e": -0.97}, "neighbours_ang": "3 In at 2.532, 1 In at 2.536", "move_off_the_site_ang": 0.01, "bader_charge_e": -0.44, "gap_on_a_mesh_that_misses_the_band_edges_eV": 1.49}}], "clean_fault_r2SCAN": {"energy_mJ_per_m2": 469, "expansion_along_the_normal_ang": 0.007, "volume_for_each_site_ang3": 25.77}, "perfect_crystal_r2SCAN": {"space_group": "F-43m (216)", "unstrained_cell_to_which_the_indices_refer": {"a_ang": 5.907, "b_ang": 5.907, "c_ang": 5.907, "alpha": 90.0, "beta": 90.0, "gamma": 90.0}, "bulk_modulus_at_fixed_shape_and_sites_GPa": 68, "unstrained_gap_eV": 1.03}, "structures_r2SCAN": {"about": "The atoms are those nearest the guest, in Å from it, with z along the fault's normal.", "cell_ang": [[0.0, 11.814, 0.0], [-12.53, 0.0, 0.0], [0.0, 0.0, 33.429]], "at_a_height_of_-1.0_ang": ["Si 0.000 0.000 0.000", "P -0.001 1.009 2.036", "In -2.062 -1.513 -0.089", "In 2.061 -1.513 -0.088", "In -0.001 1.552 -2.060", "In 2.076 2.512 1.986", "In -2.078 2.512 1.986", "In -0.001 -0.590 4.049", "P 4.187 -0.020 -0.044", "P -4.188 -0.020 -0.044", "P -0.001 0.096 -4.218", "P 2.101 -2.891 -2.247", "P -2.103 -2.891 -2.247", "P 2.084 3.048 -2.263", "P -2.086 3.048 -2.264", "In 2.113 -3.395 1.916", "In -2.114 -3.395 1.916", "P 4.171 0.970 1.942", "P -4.173 0.970 1.942"], "at_the_reference": ["Si 0.000 0.000 0.000", "In -0.001 1.479 2.054", "In 2.064 -1.464 0.089", "In -2.064 -1.464 0.088", "In 0.001 1.469 -2.068", "P 2.106 -2.971 -2.006", "P -2.108 -2.972 -2.006", "P -2.087 2.974 -2.026", "P 2.087 2.976 -2.026", "P -0.001 0.034 4.177", "P 4.182 -0.012 0.009", "P -4.183 -0.012 0.009", "P -0.001 0.015 -4.205", "P 2.105 -2.970 2.187", "P -2.107 -2.969 2.187", "P 2.088 2.973 2.201", "P -2.089 2.974 2.202"]}, "notes_on_the_results": {"doubts": ["The two farthest sites differ by 0.047 eV, or 9% of the largest energy near the fault, so the reference is that uncertain."]}, "run_times": ["r²SCAN relaxation of the perfect crystal, in the DFT code (2 atoms): 7 s on 8 vCPUs (AMD EPYC).", "a search of a boundary's structures on the learned potential PET-MAD (32 atoms): 33 s on 16 vCPUs (Intel Xeon).", "r²SCAN relaxation of a fault, with single points of it and of the perfect crystal, in the DFT code (32 atoms): 157 s on 16 vCPUs (AMD EPYC).", "a search of a guest's sites and forms on the learned potential PET-MAD (192 atoms): 90 s on 16 vCPUs (AMD EPYC).", "r²SCAN runs of the wide cell without a guest, in the DFT code, 2 runs (192 atoms): 34 to 101 s each on 16 vCPUs (AMD EPYC, Intel Xeon).", "r²SCAN relaxation and single point of a guest at one site, in the DFT code, 4 runs (192 atoms): 398 to 704 s each on 16 vCPUs (AMD EPYC, Intel Xeon).", "HSE06 single points on r²SCAN's structures, in the DFT code (192 atoms): 2,016 s on 32 vCPUs (AMD EPYC 9755).", "PBEsol search for the perfect crystal's volume, in the DFT code (2 atoms): 4 s on 8 vCPUs (AMD EPYC).", "PBEsol single points on r²SCAN's structures, in the DFT code, 3 runs (192 atoms): 160 to 246 s each on 16 vCPUs (AMD EPYC, Intel Xeon)."]}